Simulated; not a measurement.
{"property": "how strain changes a point defect's energies", "host": "wurtzite BeO", "formula": "BeO", "defect": "a vacancy of O", "symbol": "v_O", "method": "Plane-wave PAW DFT, in a supercell of 300 sites with one k-point at Γ, Gaussian smearing of 0.01 eV and no symmetry, at 0 K and without vibrations, dispersion or spin–orbit coupling. Each charge starts from its own lowest site, structure and spin, which a search of many sites, rebonded shapes and random moves had found in r²SCAN and HSE06, without strain and with an older build. HSE06 relaxed the atoms to 0.005 eV/Å without strain, and to 0.01 at each strain of the series. DD-r²SCAN and r²SCAN each moved the atoms again, without strain. Each method has its own lattice and elastic constants, and its cutoff's middle is 510 eV in HSE06, 570 eV in DD-r²SCAN and 570 eV in r²SCAN. DD-r²SCAN is a dielectric-dependent global hybrid on r²SCAN, whose 33.8% of exact exchange is the inverse of r²SCAN's optical permittivity. G₀W₀ gives only the slope of the host's gap, on r²SCAN's orbitals and lattice and among 6×6×4 k-points. Each relaxed cell was searched for lower electronic states, with an open shell's net spin held. A strained one starts from the unstrained structure and magnetic order, so another form may come lower under strain. Dipoles come from the stress less the perfect supercell's, averaged over the defect's own symmetry. Charged formation energies have Kumagai and Oba's correction, with r²SCAN's static permittivity and its slope in the strain. Their dipoles take the band edge's own slope, in place of the program's estimated offset.", "known_error": "Against measurements, and as a share of their mean size, HSE06 missed the volumes of 12 dopants in Si, Ge, GaAs and diamond by 20% on average, the pressure shifts of 16 levels in Si, Ge, GaAs and InP by 19%, and the traceless dipoles of 6 defects in Si and diamond by 26%, with every clear sign right. Most of those levels' shifts are largely the band's own. No other host was checked, and so no oxide or nitride.", "definitions": "Strain and stress are positive in tension. The conventional cell's a lies along x and its b in the plane of x and y, and tensors are listed as xx, yy, zz, yz, xz and xy. The elastic dipole is minus the formation energy's slope in the strain, with the atoms' chemical potentials fixed. The relaxation volume is that energy's slope in the pressure, where 1 Å³ is 6.24 meV/GPa. It's the crystal's change of volume at a fixed number of sites. An atom's listed neighbours are only its nearest, and may leave out bonds that are over about a tenth longer. So these volumes and the series leave out the new site that a vacancy's atom may take elsewhere, which its formation volume and enthalpy would include. A charged defect's values depend on where its electrons go, and have the Fermi level tied to the valence band's top unless they name the conduction band. Where a strain splits either edge, dipoles and slopes take its mean, while the series takes the highest valence state and the lowest conduction one. Under biaxial strain the crystal is a film on the named plane with a free face, and under uniaxial stress a bar along the named direction with free sides, both by linear elasticity. The values hold only for the printed form and its copies under the host's symmetry. Any form on an unlike site or along an unlike bond (basal instead of along c, or the reverse) wasn't strained, though it can lie close in energy and have slopes of the other sign.", "notes": ["By the search it can also take the charge -4 and -2, at which it wasn't strained."], "host_crystal": {"space_group": "P6_3mc", "a_b_c_Å": {"HSE06": [2.684, 2.684, 4.357], "DD-r²SCAN": [2.669, 2.669, 4.333], "r²SCAN": [2.691, 2.691, 4.371]}, "volume_per_atom_Å3": {"HSE06": 6.8, "DD-r²SCAN": 6.68, "r²SCAN": 6.85}, "bulk_modulus_GPa": {"HSE06": 228, "DD-r²SCAN": 240, "r²SCAN": 225}, "elastic_constants_in_HSE06_GPa": {"C11": 464, "C12": 128, "C13": 91, "C33": 503, "C44": 150, "C66": 168}, "band_gap_eV": {"HSE06": 9.65, "DD-r²SCAN": 12.01, "r²SCAN": 8.56}, "gap_under_pressure_meV_per_GPa": {"HSE06": 50.0, "DD-r²SCAN": 50.8, "r²SCAN": 49.3, "G₀W₀": 54.0}, "dipole_to_add_per_unit_charge_for_the_conduction_band_in_HSE06_eV": [12.8, 12.8, 8.6, 0.0, 0.0, 0.0]}, "states": [{"charge": 2, "net_spin_μB": 0, "structure_in_HSE06": {"point_group_within_0.1_Å": "3m", "in_words": "A site of O, which in the perfect crystal has 4 neighbours at a mean 1.64 Å, is empty, with 3 Be at 2.06 Å and 1 Be at 2.27 Å from its middle. The host's other largest moves are Be by 0.63 Å, Be by 0.43 Å, Be by 0.43 Å and Be by 0.43 Å.", "nearest_atoms_Å": ["Be 0.00 -1.95 0.67", "Be -1.69 0.98 0.67", "Be 1.69 0.98 0.67", "Be 0.00 0.00 -2.27"]}, "elastic_dipole_eV": {"HSE06": [5.0, 5.0, 13.9, 0.0, 0.0, 0.0], "DD-r²SCAN": [5.1, 5.1, 14.0, 0.0, 0.0, 0.0], "r²SCAN": [4.7, 4.7, 14.2, 0.0, 0.0, 0.0]}, "relaxation_volume_Å3": {"HSE06": 5.6, "DD-r²SCAN": 5.4, "r²SCAN": 5.6}, "relaxation_volume_with_the_Fermi_level_at_the_conduction_band_Å3": {"HSE06": 21.6, "DD-r²SCAN": 21.7, "r²SCAN": 21.4}, "slopes_of_the_formation_energy": {"meV_per_%_of_biaxial_strain": {"(0 0 1)": {"HSE06": -49, "DD-r²SCAN": -53, "r²SCAN": -44}}, "meV_per_%_of_strain_under_uniaxial_stress": {"[1 0 0]": {"HSE06": -18, "DD-r²SCAN": -20, "r²SCAN": -17}}}}, {"charge": 1, "net_spin_μB": 1, "structure_in_HSE06": {"point_group_within_0.04_Å": "3m", "in_words": "A site of O, which in the perfect crystal has 4 neighbours at a mean 1.64 Å, is empty, with 4 Be at 1.81 to 1.88 Å from its middle. The largest moments, in μB, are 0.15 on Be, 0.15 on Be, 0.15 on Be and 0.13 on Be.", "nearest_atoms_Å": ["Be 0.00 -1.71 0.59", "Be -1.48 0.86 0.59", "Be 1.48 0.86 0.59", "Be 0.00 0.00 -1.88"]}, "elastic_dipole_eV": {"HSE06": [0.5, 0.5, 6.2, 0.0, 0.0, 0.0], "DD-r²SCAN": [0.5, 0.5, 6.3, 0.0, 0.0, 0.0], "r²SCAN": [0.4, 0.4, 6.4, 0.0, 0.0, 0.0]}, "relaxation_volume_Å3": {"HSE06": 1.7, "DD-r²SCAN": 1.6, "r²SCAN": 1.7}, "relaxation_volume_with_the_Fermi_level_at_the_conduction_band_Å3": {"HSE06": 9.7, "DD-r²SCAN": 9.8, "r²SCAN": 9.6}, "slopes_of_the_formation_energy": {"meV_per_%_of_biaxial_strain": {"(0 0 1)": {"HSE06": 13, "DD-r²SCAN": 12, "r²SCAN": 15}}, "meV_per_%_of_strain_under_uniaxial_stress": {"[1 0 0]": {"HSE06": 5, "DD-r²SCAN": 4, "r²SCAN": 6}}}}, {"charge": 0, "net_spin_μB": 0, "structure_in_HSE06": {"point_group_within_0.1_Å": "3m", "in_words": "A site of O, which in the perfect crystal has 4 neighbours at a mean 1.64 Å, is empty, with 4 Be at 1.60 to 1.61 Å from its middle.", "nearest_atoms_Å": ["Be 0.00 -1.51 0.52", "Be -1.31 0.76 0.52", "Be 1.31 0.76 0.52", "Be 0.00 0.00 -1.60"]}, "elastic_dipole_eV": {"HSE06": [-2.6, -2.6, -3.0, 0.0, 0.0, 0.0], "DD-r²SCAN": [-2.4, -2.4, -2.9, 0.0, 0.0, 0.0], "r²SCAN": [-2.4, -2.4, -2.9, 0.0, 0.0, 0.0]}, "relaxation_volume_Å3": {"HSE06": -1.9, "DD-r²SCAN": -1.7, "r²SCAN": -1.8}, "slopes_of_the_formation_energy": {"meV_per_%_of_biaxial_strain": {"(0 0 1)": {"HSE06": 40, "DD-r²SCAN": 38, "r²SCAN": 38}}, "meV_per_%_of_strain_under_uniaxial_stress": {"[1 0 0]": {"HSE06": 15, "DD-r²SCAN": 14, "r²SCAN": 15}}}}], "levels": [{"transition": "(+2/+1)", "above_the_valence_band_eV": {"HSE06": 3.96, "DD-r²SCAN": 5.06, "r²SCAN": 3.09}, "growth_of_its_distance_from_the_valence_band_meV_per_GPa": {"HSE06": -24, "DD-r²SCAN": -23, "r²SCAN": -24}, "growth_of_its_distance_from_the_conduction_band_meV_per_GPa": {"HSE06": 74, "DD-r²SCAN": 74, "r²SCAN": 74}}, {"transition": "(+1/0)", "above_the_valence_band_eV": {"HSE06": 4.04, "DD-r²SCAN": 5.32, "r²SCAN": 3.33}, "growth_of_its_distance_from_the_valence_band_meV_per_GPa": {"HSE06": -22, "DD-r²SCAN": -21, "r²SCAN": -22}, "growth_of_its_distance_from_the_conduction_band_meV_per_GPa": {"HSE06": 72, "DD-r²SCAN": 72, "r²SCAN": 71}}], "agreement_of_the_methods": "Each of the defect's volumes and slopes has 3 methods. Of the 14 that aren't close to zero, they agree on every sign, and their range is a median 5% of the largest size. They agree on the order of the charges' volumes.", "series_in_HSE06": {"hydrostatic_pressure": {"volume_change_%": [-1.5, 0.0, 1.5], "pressure_GPa": [3.52, 0.0, -3.31], "band_gap_eV": [9.822, 9.65, 9.482], "charge_+2": {"change_in_formation_energy_meV": [116, 0, -121], "the_same_at_the_conduction_band_meV": [460, 0, -457], "mean_distance_from_an_empty_site_of_O_to_its_neighbours_Å": [2.099, 2.115, 2.131]}, "charge_+1": {"change_in_formation_energy_meV": [33, 0, -40], "the_same_at_the_conduction_band_meV": [205, 0, -208], "mean_distance_from_an_empty_site_of_O_to_its_neighbours_Å": [1.811, 1.83, 1.848]}, "charge_0": {"change_in_formation_energy_meV": [-44, 0, 37], "mean_distance_from_an_empty_site_of_O_to_its_neighbours_Å": [1.583, 1.599, 1.615]}, "(+2/+1)_above_the_valence_band_eV": [3.877, 3.96, 4.042], "(+1/0)_above_the_valence_band_eV": [3.96, 4.037, 4.114]}, "biaxial_strain_on_(0 0 1)": {"strain_%": [-2.0, -1.0, 0.0, 1.0, 2.0], "stress_GPa": [-12.24, -5.85, 0.0, 5.35, 10.21], "volume_change_per_unit_strain": 1.64, "band_gap_eV": [9.956, 9.838, 9.65, 9.426, 9.205], "rise_of_the_valence_top_beyond_its_mean_slope_meV": [127, 33, 0, -5, -15], "charge_+2": {"change_in_formation_energy_meV": [319, 107, 0, -67, -160], "the_same_at_the_conduction_band_meV": [931, 484, 0, -515, -1050], "mean_distance_from_an_empty_site_of_O_to_its_neighbours_Å": [2.072, 2.094, 2.115, 2.137, 2.158]}, "charge_+1": {"change_in_formation_energy_meV": [69, 13, 0, 0, -19], "the_same_at_the_conduction_band_meV": [375, 201, 0, -224, -464], "mean_distance_from_an_empty_site_of_O_to_its_neighbours_Å": [1.791, 1.81, 1.83, 1.849, 1.869]}, "charge_0": {"change_in_formation_energy_meV": [-112, -48, 0, 33, 52], "mean_distance_from_an_empty_site_of_O_to_its_neighbours_Å": [1.566, 1.583, 1.599, 1.617, 1.634]}, "(+2/+1)_above_the_valence_band_eV": [3.71, 3.865, 3.96, 4.027, 4.101], "(+1/0)_above_the_valence_band_eV": [3.857, 3.977, 4.037, 4.07, 4.109]}, "uniaxial_stress_along_[1 0 0]": {"strain_%": [-1.0, 0.0, 1.0], "stress_GPa": [-4.33, 0.0, 4.08], "volume_change_per_unit_strain": 0.62, "band_gap_eV": [9.714, 9.65, 9.565], "rise_of_the_valence_top_beyond_its_mean_slope_meV": [18, 0, -1], "charge_+2": {"change_in_formation_energy_meV": [50, 0, -26], "the_same_at_the_conduction_band_meV": [178, 0, -196], "mean_distance_from_an_empty_site_of_O_to_its_neighbours_Å": [2.107, 2.115, 2.123]}, "charge_+1": {"change_in_formation_energy_meV": [10, 0, 0], "the_same_at_the_conduction_band_meV": [74, 0, -85], "mean_distance_from_an_empty_site_of_O_to_its_neighbours_Å": [1.822, 1.83, 1.837]}, "charge_0": {"change_in_formation_energy_meV": [-17, 0, 13], "mean_distance_from_an_empty_site_of_O_to_its_neighbours_Å": [1.593, 1.599, 1.606]}, "(+2/+1)_above_the_valence_band_eV": [3.92, 3.96, 3.986], "(+1/0)_above_the_valence_band_eV": [4.01, 4.037, 4.05]}}, "run_times": ["HSE06 relaxation and search for lower states of the perfect supercell, in the DFT code (300 atoms): 28 s on one H200.", "HSE06 relaxation and search for lower states, in the DFT code, 3 runs (299 atoms): 22 to 36 s each on one H200.", "HSE06 relaxations and searches for lower states under strain of the perfect supercell, in the DFT code, 3 runs (300 atoms): 35 to 61 s each on one H200.", "HSE06 relaxations and searches for lower states under strain, in the DFT code, 3 runs (299 atoms): 122 to 182 s each on one H200.", "DD-r²SCAN relaxation and search for lower states of the perfect supercell, in the DFT code (300 atoms): 45 s on one H200.", "DD-r²SCAN relaxation and search for lower states, in the DFT code, 3 runs (299 atoms): 35 to 45 s each on one H200.", "r²SCAN relaxation and search for lower states of the perfect supercell, in the DFT code (300 atoms): 181 s on 8 vCPUs (AMD EPYC).", "r²SCAN relaxation and search for lower states, in the DFT code, 3 runs (299 atoms): 130 to 243 s each on 8 vCPUs (Intel Xeon)."]}